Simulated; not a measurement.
{"reaction": "AlH(CH3)2 + HCOOH → AlH(HCOO)(CH3) + CH4", "what": "Protolysis in the gas: the HCOO of HCOOH takes the place of CH3 on Al, and that leaves with its H.", "abbreviations": {"HCOO": "formate"}, "about": "One reaction of two uncharged molecules in the gas. The first is a precursor for atomic layer or chemical vapour deposition, a fragment of one or the product of its earlier exchanges, and the other a co-reactant, etchant, by-product or radical that it may meet. Such reactions run where doses overlap, and are only analogues of those on a surface. The reaction was listed by rule, so the same pair may react faster in another way, and its molecules may never have been made. Each is taken as a monomer, though some, such as BH3 and many of Al's, dimerise. Formulas show which atoms are joined, and no multiple bonds.", "method": {"program": "PySCF 2.15.1, in Gaussian basis sets with density fitting. Elements beyond Kr have scalar-relativistic core potentials, and lighter ones no relativity.", "search": "The learned potential OrbMol-v2 searched each molecule's shapes, conformers and spins. It sought the path from random guesses with the bonds half made, and by drawing the free molecules together, and followed each saddle down on both sides. Isomers of one complex are taken to interconvert freely.", "structures": "The lowest few forms of each molecule and the lowest path's saddles were relaxed in ωB97X-D3(BJ), in def2-TZVP with def2-SVP on C and H. So were that path's intermediates, and the reactants' complex and the deepest one where the potential binds them by over 34 kJ/mol, in one whole spin. That functional also gave the harmonic vibrations (by finite differences), the dipoles, the Mayer bond orders and the Hirshfeld charges, whose free atoms are spherical, spin-restricted Hartree–Fock ones.", "energies": "Single points on those structures in def2-TZVPD, with no counterpoise correction. ωB97M-V is the main method, and each molecule has the spin that is lowest in it. Open shells are unrestricted, and so is a singlet saddle, pair's complex or molecule with a partly filled d shell, where ωB97X-D3(BJ) finds that lower. Those states were tested for stability only in that functional, from which the others start. The d⁰ molecules of Cr, Ru and Os were tested too, unless a doubt says otherwise, but are taken as open shells only where all four functionals prefer that by 8 kJ/mol or more, since exact exchange favours it. Other singlet molecules are restricted and untested. r²SCAN has no exact exchange, and usually puts barriers too low. Spin–orbit coupling is left out, but for the levels of free O, OH and halogen atoms, which are from separate first-order PBE0 runs in our DFT code.", "CCSD(T)": "On restricted Hartree–Fock orbitals with a frozen core, in def2-TZVPP, plus MP2's change on going to def2-QZVPP. It isn't extrapolated to a complete basis. Transition metals' outer s and p shells, and the d shells of Ga to Br and In to I, are correlated in these valence bases with no counterpoise correction, which overbinds their saddles and complexes (by up to 26 kJ/mol, or 39%, in a few tests in MP2).", "thermal_terms": "Ideal gases at 1 bar, of rigid rotors with unscaled harmonic vibrations, each in one conformer. The entropy of modes under about 100 cm⁻¹ is damped by Grimme's formula. All the methods share these terms.", "rates": "Transition-state theory from the free reactants over each saddle, with Eckart's tunnelling. That is in series with their meeting, as hard spheres 5 Å across, and with the products' parting, by detailed balance with such a meeting (or for a single product, with its falling apart at kT/h). They're forward rates, in the limit of high pressure, with any complex in a steady state. An error of 10 kJ/mol changes one eightfold at 300 °C. The shared entropies' error can be tenfold too, and isn't in the spread."}, "known_errors": ["Against measurements on small molecules, ωB97M-V missed three of our five marks. Its reaction enthalpies are off by 7 kJ/mol on average (8%) in 27 cases with no transition metal, which passed, and by 20 (24%) in 14 with one, which missed. Its 16 rates of abstraction are off threefold on average, which passed. Its 12 other rates are off twentyfold, and their changes between like cases by 106%, which missed. The worst are its only two of transition metals: Ti(NMe2)4 with NH3 is ten million times too slow, for no known reason, and Fe(CO)4 with H2, which changes spin, 20,000 times too fast. Its 20 activation energies are off by 7 kJ/mol (42%), which missed. In that order CCSD(T), which lacks that Ti case, is off by 6%, 16%, elevenfold, eightfold and 21%. Four more cases have no calculated rate. Nearly all the rates are of silanes and germanes, and none is of Mo, W, Ru, Rh or Ir, nor of an exchange between centres, a silylation, an addition to an oxo or a transfer of O.", "In 47 random cases with a rate, most of them small, a separate search from other random starts gave one over ten times higher in 1 (2%), by 300,000 times, and over ten times lower in 2.", "DFT refines only the potential's lowest saddle for a stage, unless that fails. "], "molecules": {"AlH(CH3)2": {"spin": "singlet", "reacting_bonds": ["Al–C 1.95 Å, order 1.06"], "charges_e": ["Al +0.55"], "dipole_D": 0.75, "symmetry_number": 2}, "HCOOH": {"spin": "singlet", "reacting_bonds": ["H–O 0.97 Å, order 0.95"], "dipole_D": 1.52, "symmetry_number": 1}, "AlH(HCOO)(CH3)": {"spin": "singlet", "reacting_bonds": ["Al–O 1.93 Å, order 0.59; summed over that group's 2 donor atoms, 1.19"], "charges_e": ["Al +0.52"], "dipole_D": 1.58, "symmetry_number": 1}, "CH4": {"spin": "singlet", "reacting_bonds": ["H–C 1.10 Å, order 1.00"], "dipole_D": 0.0, "symmetry_number": 12}}, "reaction_enthalpy_at_298_K_kJ_mol": {"ωB97M-V": -210.7, "PW6B95-D3(BJ)": -214.8, "PBE0-D3(BJ)": -205.0, "r²SCAN-D4": -216.5, "CCSD(T)": -214.7, "range": "11.5 kJ/mol, 5% of their mean size", "signs": "agree"}, "of_which_zero_point_kJ_mol": 3.2, "reaction_entropy_at_298_K_J_mol_K": -48.1, "ωB97M-V_reaction_free_energy_at_1_bar_kJ_mol": {"100 °C": -193.1, "200 °C": -188.9, "300 °C": -184.6, "400 °C": -180.4}, "paths": [{"whole_spin": "singlet", "tries": 64, "path": "The lowest found. A lower one may exist.", "stages": [{"no_barrier": "On the potential the free reactants can fall together into the products' complex with no barrier. ωB97X-D3(BJ) single points at 21 places on that approach, from +2 to -172 kJ/mol over those molecules in their lowest spins, show none over 4 kJ/mol, though one between two of them wouldn't show, and that functional and basis tend to bind more than ωB97M-V does."}]}], "rates": {"no_saddle": "The methods enter only by the reaction's free energy, so their agreement says nothing of the rate's error.", "°C": [100, 200, 300, 400], "log10_rate_constant_cm3_per_molecule_and_s": {"hard spheres": [-9.4, -9.3, -9.3, -9.2]}, "ωB97M-V_log10_chance_per_collision": [0.0, 0.0, 0.0, 0.0], "ωB97M-V_limited_at_300_°C_by": "the reactants' meeting, so this is only a ceiling, and the need to line up can make the real rate far lower"}, "run_times": ["search over shapes, conformers and spins, with the learned potential OrbMol-v2, 4 runs (5 to 10 atoms): 9 to 33 s each on 4 vCPUs (AMD EPYC, Intel Xeon).", "ωB97X-D3(BJ) relaxations and vibrations, and single points in four functionals, in PySCF, 3 runs (5 to 10 atoms): 15 to 106 s each on 4 vCPUs (AMD EPYC).", "ωB97X-D3(BJ) relaxations and vibrations, and single points in four functionals, in PySCF (10 atoms): 143 s on 8 vCPUs (AMD EPYC).", "search for a reaction's path, with the learned potential OrbMol-v2 (15 atoms): 345 s on 16 vCPUs (AMD EPYC).", "ωB97X-D3(BJ) single points along a path, in PySCF (15 atoms): 165 s on 8 vCPUs (AMD EPYC).", "ωB97X-D3(BJ) relaxation of a complex, its vibrations, and single points in four functionals, in PySCF (15 atoms): 404 s on 8 vCPUs (AMD EPYC).", "CCSD(T) in a triple-zeta basis, and MP2 in that and a quadruple-zeta one, in PySCF, 3 runs (5 to 10 atoms): 7 to 158 s each on 4 vCPUs (AMD EPYC).", "CCSD(T) in a triple-zeta basis, and MP2 in that and a quadruple-zeta one, in PySCF (10 atoms): 232 s on 8 vCPUs (AMD EPYC)."]}